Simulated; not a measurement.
{"material": "Fm-3m Cu(100) on P-4m2 AlGaAs₂(001) [zincblende (100)]", "family": "metals on semiconductors and insulators", "design": {"substrate": "AlGaAs2", "film": "Cu", "fit": 1}, "method": "One abrupt interface between two stoichiometric slabs in vacuum, at 0 K, with the film strained to the substrate. Indices are on the axes of each space group's standard setting. Each crystal was relaxed beforehand in r²SCAN+rVV10 in VASP. The learned potential PET-MAD ranked its faces and endings, and with D3 chose the arrangement, and but for magnetic metals and some other magnets set the film's thinning and inner displacements and each slab's far face, which DFT holds as they are. r²SCAN+rVV10 in our DFT code (PAW, 480 eV, dipole correction) relaxed up to 6 Å on each side of the interface, and the same atoms of each slab alone, for up to three pairs of endings. The values are those of the pair with the highest work of separation less the cost of its two cuts, which is the potential's less what the bare slabs gain in DFT. Band edges are those of the unstrained bulk crystals in HSE06, plus any spin–orbit shift from r²SCAN in VASP, lined up by the atoms' potentials in each slab's middle, and followed to the interface along any field there.", "check_against_measurements": {"summary": "The barriers were compared with published measurements on 249 pairs, whatever face was measured and with a pair's two barriers related by its measured gap, and were 0.45 eV off for electrons and 0.53 for holes (root mean square), with the largest misses on wide gaps. Their differences between two substrates under one metal beat predicting none, though for electrons only narrowly without the gaps of over 5 eV, but those between two metals on one substrate didn't: they were 0.44 eV off against 0.38, though 70% of those measured at 0.2 eV or more had the right sign. The works were compared with those of 62 pairs, mostly from liquid drops on ceramics or glass and then raised by 28% (the median by which the solid metals' calculated surface energies exceed their liquids' measured surface tensions), and were 0.76 J/m² too high on average, most of all on nitrides, SiC and diamond, and their differences were worse than predicting none (1.04 against 0.54 J/m²). The dipole is unchecked. Where two metals' barriers were calculated to differ by 0.65 eV or more, the measured difference was typically a third of that, so a ranking of metals is the calculation's, and may not hold in real contacts. The 25 electron barriers that were calculated at 0.6 eV or less, with 1.5 eV or more for holes, were 0.5 eV too low on average. About a fifth of the library was added after this comparison: most of its magnets, ordered alloys and semimetals, every crystal of over 24 atoms, and those with Pr, Nd or a noble gas. Eleven electron barriers with those metals, seven of them Cr's, were then 0.77 eV off, or 0.43 without Cr on BN, which was 2.2 eV too low. Three more were stopped unfinished.", "properties": {"electron barrier": {"bar": "missed, with an error in a change of substrate of 0.63 eV, against a bar of 0.40 and 1.31 for predicting no change", "least_change_taken_as_resolved": "0.65 eV"}, "hole barrier": {"bar": "missed, with an error in a change of substrate of 0.80 eV, against a bar of 0.40 and 1.71 for predicting no change", "least_change_taken_as_resolved": "0.8 eV"}}, "failed": {"a barrier's change between two metals on one substrate": "an error of 0.44 eV, against a bar of 0.40 and 0.38 for predicting no change", "work of separation": "an error in a change of 1.04 J/m², against a bar of 0.45 and 0.54 for predicting no change"}}, "warnings": ["Under this face, AlGaAs₂'s ordered cell has planes with unlike shares of Ga and Al, where a random alloy's are alike. So its bare levels and the values belong to this ordering and ending, and needn't be the alloy's.", "AlGaAs₂ is a small ordered cell, which stands for a crystal whose mixed atoms are usually disordered. Its gap and band edges may differ from a random one's by a few tenths of an eV.", "Nothing tests how far the two crystals would react in time, or whether this interface could be grown. Other faces, endings or oxygen contents can give very different values."], "caution": "Some of these results are doubtful; see the notes after them.", "substrate": {"formula": "AlGaAs2", "space_group": "P-4m2", "lattice_lengths_A": [3.996, 3.996, 5.672], "face": "(001)", "cells_in_the_ending": 2, "outer_planes_before_relaxing": "Ga, As₂ at 1.4 Å, Al₂ at 2.8 Å", "on_the_relaxed_bare_face": "each element's outermost atom lies at a depth of 0.0 Å for Ga, 0.1 Å for As and 1.6 Å for Al", "hse06_gap_eV": 1.75, "r2scan_rvv10_gap_without_spin_orbit_coupling_eV": 1.46, "spin_orbit_coupling_included": true, "bare_ionisation_energy_eV": 5.21, "bare_electron_affinity_eV": 3.46}, "film": {"formula": "Cu", "space_group": "Fm-3m", "lattice_lengths_A": [3.569, 3.569, 3.569], "face": "(100)", "cells_in_the_ending": 1, "outer_planes_before_relaxing": "Cu, Cu at 1.8 Å", "note": "The lattice lengths are the unstrained crystal's, and the bare levels the strained film's.", "bare_work_function_eV": 4.61}, "fit": "5 cells of Cu(100) on 2 of AlGaAs₂(001), with [031] along [110], in 31.9 Å² and 67 atoms; the film is strained by +0.1% and +0.1% in the plane and −0.1% along its normal", "values": {"electron_barrier_eV": 0.97, "hole_barrier_eV": 0.78, "work_of_separation_J_per_m2": 1.68, "shortest_distance_across_A": 2.42, "interface_dipole_eV": 0.17}, "standard_errors": {}, "definitions": {"electron_barrier_eV": "The substrate's conduction edge less the Fermi level.", "hole_barrier_eV": "The Fermi level less the substrate's valence edge.", "work_of_separation_J_per_m2": "The energy to part the interface into two relaxed slabs, with the film still strained.", "shortest_distance_across_A": "The shortest distance between an atom of the substrate and one of the film.", "interface_dipole_eV": "How far joining raises the film's levels against the substrate's, from where a common vacuum level puts them."}, "search": ["the learned potential PET-MAD, with D3's dispersion, relaxed 32 placings, and has a work of separation of 1.84 J/m² for this one", "AlGaAs₂(001) is made neutral by a partly filled outer plane, and ends, before relaxing and in 2 cells of its face, in Ga, As₂ at 1.4 Å, Al₂ at 2.8 Å", "AlGaAs₂'s indices are on its ordered cell's axes, and its (001) is the (100) face of its parent zincblende"], "other_endings": [], "bonding": "shortest distance across 2.42 Å (Cu–Ga, the film's atom first); contacts within 1.17 times their covalent radii and 0.7 Å of both atoms' shortest: Cu–Ga 12.5 per nm² at 2.42–2.47 Å, Cu–As 12.5 per nm² at 2.54–2.62 Å", "structure": {"cell_A": [[3.996, 3.996, 0.0], [-3.996, 3.996, 0.0], [0.0, 0.0, 46.08]], "symbols": "Ga As As Al Al As As Ga Ga As As Al Al As As Ga Ga As As Al Al As As Ga Ga As As Al Al As As Ga Cu Cu Cu Cu Cu Cu Cu Cu Cu Cu Cu Cu Cu Cu Cu Cu Cu Cu Cu Cu Cu Cu Cu Cu Cu Cu Cu Cu Cu Cu Cu Cu Cu Cu Cu", "substrate_atoms": 32, "positions_from_the_learned_potential_A": [[4.0, 4.0, 6.65], [0.0, 5.71, 6.7], [-0.0, 2.28, 6.7], [-2.0, 5.99, 8.2], [2.0, 5.99, 8.2], [2.0, 3.99, 9.63], [-2.0, 3.99, 9.63], [0.0, 0.0, 11.05], [0.0, 4.0, 11.05], [0.0, 5.99, 12.47], [0.0, 2.0, 12.47], [2.0, 2.0, 13.88], [-2.0, 2.0, 13.88], [2.0, 4.0, 15.3], [-2.0, 4.0, 15.3], [0.0, 0.0, 16.72], [0.0, 4.0, 16.72], [0.0, 5.99, 18.14], [0.0, 2.0, 18.14], [2.0, 2.0, 19.55], [-2.0, 2.0, 19.55], [2.0, 4.0, 20.97], [-2.0, 4.0, 20.97], [-0.0, 0.0, 22.4], [-0.0, 4.0, 22.36], [-0.01, 5.97, 23.81], [0.01, 2.03, 23.81], [2.0, 2.0, 25.24], [-2.0, 2.0, 25.17], [2.33, 4.02, 26.64], [-2.33, 3.98, 26.63], [-0.01, 4.0, 27.33], [-1.61, 3.2, 39.43], [-0.81, 1.6, 37.71], [-1.61, 3.21, 35.94], [-0.81, 1.61, 34.19], [-1.61, 3.2, 32.44], [-0.82, 1.59, 30.66], [-1.64, 3.21, 28.93], [0.79, 2.4, 39.43], [-2.41, 4.8, 37.71], [0.79, 2.41, 35.94], [-2.41, 4.8, 34.19], [0.79, 2.41, 32.44], [-2.44, 4.78, 30.69], [0.78, 2.36, 29.0], [1.59, 4.8, 39.43], [2.38, 3.2, 37.71], [1.59, 4.8, 35.94], [2.39, 3.21, 34.19], [1.58, 4.81, 32.43], [2.41, 3.22, 30.69], [1.62, 4.81, 28.94], [3.98, 4.0, 39.43], [0.79, 6.4, 37.71], [3.98, 4.0, 35.94], [0.79, 6.4, 34.19], [3.98, 4.0, 32.45], [0.79, 6.42, 30.66], [3.98, 4.0, 28.67], [-0.81, 5.6, 39.43], [-0.01, 4.0, 37.71], [-0.81, 5.6, 35.94], [-0.01, 4.0, 34.19], [-0.81, 5.6, 32.44], [-0.01, 4.0, 30.69], [-0.8, 5.64, 29.0]], "relaxed_positions_A": [[4.0, 4.0, 6.65], [0.0, 5.71, 6.7], [-0.0, 2.28, 6.7], [-2.0, 5.99, 8.2], [2.0, 5.99, 8.2], [2.0, 3.99, 9.63], [-2.0, 3.99, 9.63], [0.0, 0.0, 11.05], [0.0, 4.0, 11.05], [0.0, 5.99, 12.47], [0.0, 2.0, 12.47], [2.0, 2.0, 13.88], [-2.0, 2.0, 13.88], [2.0, 4.0, 15.3], [-2.0, 4.0, 15.3], [0.0, 0.0, 16.72], [0.0, 4.0, 16.72], [0.0, 5.99, 18.14], [0.0, 2.0, 18.14], [2.0, 2.0, 19.55], [-2.0, 2.0, 19.55], [2.0, 4.0, 20.97], [-2.0, 4.0, 20.97], [-0.0, 0.0, 22.4], [-0.0, 4.0, 22.36], [-0.02, 5.97, 23.8], [0.01, 2.03, 23.8], [2.0, 2.0, 25.25], [-2.0, 2.0, 25.18], [2.31, 4.02, 26.64], [-2.32, 3.98, 26.63], [-0.01, 4.0, 27.36], [-1.61, 3.2, 39.52], [-0.81, 1.6, 37.81], [-1.61, 3.2, 36.03], [-0.81, 1.6, 34.28], [-1.6, 3.19, 32.49], [-0.81, 1.58, 30.69], [-1.65, 3.21, 28.96], [0.79, 2.4, 39.52], [-2.41, 4.8, 37.81], [0.79, 2.4, 36.03], [-2.41, 4.8, 34.28], [0.79, 2.41, 32.5], [-2.44, 4.79, 30.73], [0.78, 2.36, 29.03], [1.59, 4.8, 39.52], [2.39, 3.2, 37.81], [1.59, 4.8, 36.03], [2.39, 3.2, 34.28], [1.58, 4.81, 32.49], [2.42, 3.21, 30.73], [1.63, 4.8, 28.96], [3.98, 4.0, 39.52], [0.79, 6.4, 37.81], [3.99, 4.0, 36.03], [0.79, 6.4, 34.28], [3.99, 4.0, 32.51], [0.79, 6.43, 30.69], [3.99, 4.0, 28.64], [-0.81, 5.6, 39.52], [-0.01, 4.0, 37.81], [-0.81, 5.6, 36.03], [-0.01, 4.0, 34.28], [-0.81, 5.6, 32.5], [-0.01, 4.0, 30.73], [-0.8, 5.64, 29.03]], "largest_force_eV_per_A": 0.007}, "notes_on_the_results": {"known_limit": "Against measurements of liquid metals on crystals with a gap, this method's works of separation did worse than predicting no change. They are those of ideal, clean faces, and can be many times the measured ones, above all on diamond, SiC and nitrides. ", "warnings": ["AlGaAs₂'s bare levels, and so the dipole, are those of its partly filled plane, and may be far from a real surface's. So may the line-up, where the crystals hardly bond.", "Alone, the slab of AlGaAs₂ has rearranged, moving an atom of Ga by 1.2 Å, much as in the joined cell. Its bare levels are that slab's, and the work is measured against it."]}, "run_times": ["structure search with the learned potential PET-MAD and D3 (67 atoms): 114 s on 16 vCPUs (AMD EPYC).", "r²SCAN+rVV10 potentials and edges of a bulk crystal in our DFT code (4 atoms): 7 s on 16 vCPUs (Intel Xeon).", "HSE06 band edges of a bulk crystal in our DFT code (4 atoms): 9 s on 16 vCPUs (AMD EPYC).", "r²SCAN+rVV10 relaxation of a slab in our DFT code, 3 runs (32 to 67 atoms): 34 to 226 s each on 16 vCPUs (AMD EPYC).", "r²SCAN+rVV10 single point of a slab in our DFT code, 3 runs (32 to 67 atoms): 27 to 153 s each on 16 vCPUs (AMD EPYC)."]}